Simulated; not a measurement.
{"formula": "GaCr3HfSe8", "space_group": "R3m", "property": "surface energy and band edges", "of": {"face": "(0 0 0 1)", "terminations": ["Hf, with 4 Se at 1.31 Å beneath it as cut", "Ga, with 4 Se at 0.85 Å beneath it as cut"]}, "method": {"name": "r²SCAN on a slab", "program": "dft"}, "notes": ["The cut breaks 6.2 Hf–Se (2.80 Å) and 2.1 Ga–Se (2.44 Å) bonds per nm², for the two new faces together.", "The slab's two sides differ, so its energy and stress are their means, and any pair of numbers is in the order of the terminations.", "The slab is bare and stoichiometric. A learned potential (PET-OMat) chose its cut.", "The values leave out spin–orbit coupling.", "The remaining notes are on the crystal's structure and ground state.", "With spin–orbit coupling a gap in r²SCAN is usually too narrow, so it needn't be nearer the real one than the gap without.", "r²SCAN can choose the wrong magnetic order, or give one to a crystal that really has none."], "caution": "Some of these results are doubtful; see the notes after them.", "values": {"mean_surface_energy_J_per_m2": null, "ionisation_energy_eV": null, "electron_affinity_eV": null}, "structure": {"cell": {"a": 7.465, "c": 18.258}, "sites": [["Ga", "3a", 0, 0, 0], ["Cr", "9b", 0.1586, 0.8414, 0.4594], ["Hf", "3a", 0, 0, 0.6058], ["Se", "3a", 0, 0, 0.3826], ["Se", "3a", 0, 0, 0.8662], ["Se", "9b", 0.1557, 0.8443, 0.7123], ["Se", "9b", 0.1647, 0.8353, 0.2012]], "relaxed_in": "r²SCAN", "starting_structure": "a guess, made by putting other elements into another crystal's structure, and relaxing or resizing it with learned potentials", "slab": {"atoms": 52, "thickness_A": 24.3, "surface_cell": {"a": 7.46, "b": 7.47, "gamma": 120.0}}}, "ground_state": {"method": "r²SCAN", "program": "dft", "energy_above_hull_meV_per_atom": 8, "magnetic_order": "antiferromagnetic"}, "notes_on_the_results": {"notes": ["As cut, the slab has an electric field inside, from a polar cut or from charge that passes between its sides, and it wasn't relaxed. Another termination of this face needn't have one. Such a field tilts a slab's levels, and makes its energy depend on its thickness. So its figures are unreliable, and none is given as a value.", "The remaining notes are on the crystal's structure and ground state.", "The ground state's band edges weren't searched for again with spin–orbit coupling, so its gap with that may be too wide.", "Without a U, the gap in r²SCAN of a compound with moments on an open d shell can be several times too narrow."], "on_the_method": {"known_error": "None applies, since it gives no value."}}, "run_times": {"this_property": ["The learned potential PET-OMat, first guess at the structure, which DFT may not use (26 atoms): 16 s on 4 vCPUs (Intel Xeon).", "The learned potential PET-OMat, screening and relaxations of candidate slabs, 7 runs: from 14 s (at most 96 atoms) to 2.7 min (at most 124 atoms, 2 faces) on 16 vCPUs, summing to 10 min.", "r²SCAN single point, 19 runs (spin-polarised): from 30 s (26 atoms, 48 k-points) to 9.5 min (78 atoms, 40 k-points, cell with vacuum) on 16 vCPUs, summing to 55 min.", "r²SCAN single point, 2 runs (spin-polarised, cell with vacuum): 3.9 min (156 atoms, 6 k-points) and 14 min (78 atoms, 64 k-points) on 32 vCPUs.", "r²SCAN relaxation in a fixed cell, 2 runs (6 k-points, spin-polarised, cell with vacuum): 79 s (52 atoms, 4 steps) and 2.4 min (78 atoms, 6 steps) on 16 vCPUs.", "r²SCAN single point with band energies, 2 runs (spin-polarised): 13 s (26 atoms, 32 k-points, bands at 1 k-point) and 4.9 min (78 atoms, 8 k-points, bands at 14 k-points, cell with vacuum) on 16 vCPUs (AMD EPYC).", "r²SCAN single point with band energies (26 atoms, 16 k-points, bands at 1 k-point, spin-polarised): 19 s on 4 vCPUs (AMD EPYC).", "HSE06 single point with band energies, 2 runs (26 atoms, 16 k-points, bands at 2 k-points, spin-polarised): 96 s to 1.8 min each on 32 vCPUs.", "PBEsol+U single point, 6 runs (26 atoms, 4 k-points, spin-polarised): 15 to 27 s each on 4 vCPUs (AMD EPYC), summing to 2.0 min.", "PBEsol+U search for the lowest filling of the orbitals (26 atoms, 4 k-points, spin-polarised, light settings): 14 s on 4 vCPUs (AMD EPYC).", "HSE06 single point (52 atoms, 6 k-points, spin-polarised, cell with vacuum): 13 min on 16 vCPUs (AMD EPYC).", "r²SCAN single point, out of memory (156 atoms, 20 k-points, spin-polarised, cell with vacuum): 12 s on 16 vCPUs (AMD EPYC).", "Together these used 35 vCPU-hours.", "These runs were for 6 cuts of its faces together."]}}